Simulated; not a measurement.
{"reaction": "SiH2I2 + PH3 → PH2SiH2I + HI", "what": "Protolysis in the gas: the PH2 of PH3 takes the place of I on Si, and that leaves with its H.", "about": "One reaction of two uncharged molecules in the gas. The first is a precursor for atomic layer or chemical vapour deposition, a fragment of one or the product of its earlier exchanges, and the other a co-reactant, etchant, by-product or radical that it may meet. Such reactions run where doses overlap, and are only analogues of those on a surface. The reaction was listed by rule, so the same pair may react faster in another way, and its molecules may never have been made. Each is taken as a monomer, though some, such as BH3 and many of Al's, dimerise. Formulas show which atoms are joined, and no multiple bonds.", "method": {"program": "PySCF 2.15.1, in Gaussian basis sets with density fitting. Elements beyond Kr have scalar-relativistic core potentials, and lighter ones no relativity.", "search": "The learned potential OrbMol-v2 searched each molecule's shapes, conformers and spins. It sought the path from random guesses with the bonds half made, and by drawing the free molecules together, and followed each saddle down on both sides. Isomers of one complex are taken to interconvert freely.", "structures": "The lowest few forms of each molecule and the lowest path's saddles were relaxed in ωB97X-D3(BJ), in def2-TZVP with def2-SVP on C and H. So were that path's intermediates, and the reactants' complex and the deepest one where the potential binds them by over 34 kJ/mol, in one whole spin. That functional also gave the harmonic vibrations (by finite differences), the dipoles, the Mayer bond orders and the Hirshfeld charges, whose free atoms are spherical, spin-restricted Hartree–Fock ones.", "energies": "Single points on those structures in def2-TZVPD, with no counterpoise correction. ωB97M-V is the main method, and each molecule has the spin that is lowest in it. Open shells are unrestricted, and so is a singlet saddle, pair's complex or molecule with a partly filled d shell, where ωB97X-D3(BJ) finds that lower. Those states were tested for stability only in that functional, from which the others start. The d⁰ molecules of Cr, Ru and Os were tested too, unless a doubt says otherwise, but are taken as open shells only where all four functionals prefer that by 8 kJ/mol or more, since exact exchange favours it. Other singlet molecules are restricted and untested. r²SCAN has no exact exchange, and usually puts barriers too low. Spin–orbit coupling is left out, but for the levels of free O, OH and halogen atoms, which are from separate first-order PBE0 runs in our DFT code.", "CCSD(T)": "On restricted Hartree–Fock orbitals with a frozen core, in def2-TZVPP, plus MP2's change on going to def2-QZVPP. It isn't extrapolated to a complete basis. Transition metals' outer s and p shells, and the d shells of Ga to Br and In to I, are correlated in these valence bases with no counterpoise correction, which overbinds their saddles and complexes (by up to 26 kJ/mol, or 39%, in a few tests in MP2).", "thermal_terms": "Ideal gases at 1 bar, of rigid rotors with unscaled harmonic vibrations, each in one conformer. The entropy of modes under about 100 cm⁻¹ is damped by Grimme's formula. All the methods share these terms.", "rates": "Transition-state theory from the free reactants over each saddle, with Eckart's tunnelling. That is in series with their meeting, as hard spheres 5 Å across, and with the products' parting, by detailed balance with such a meeting (or for a single product, with its falling apart at kT/h). They're forward rates, in the limit of high pressure, with any complex in a steady state. An error of 10 kJ/mol changes one eightfold at 300 °C. The shared entropies' error can be tenfold too, and isn't in the spread."}, "known_errors": ["Against measurements on small molecules, ωB97M-V missed three of our five marks. Its reaction enthalpies are off by 7 kJ/mol on average (8%) in 27 cases with no transition metal, which passed, and by 20 (24%) in 14 with one, which missed. Its 16 rates of abstraction are off threefold on average, which passed. Its 12 other rates are off twentyfold, and their changes between like cases by 106%, which missed. The worst are its only two of transition metals: Ti(NMe2)4 with NH3 is ten million times too slow, for no known reason, and Fe(CO)4 with H2, which changes spin, 20,000 times too fast. Its 20 activation energies are off by 7 kJ/mol (42%), which missed. In that order CCSD(T), which lacks that Ti case, is off by 6%, 16%, elevenfold, eightfold and 21%. Four more cases have no calculated rate. Nearly all the rates are of silanes and germanes, and none is of Mo, W, Ru, Rh or Ir, nor of an exchange between centres, a silylation, an addition to an oxo or a transfer of O.", "In 47 random cases with a rate, most of them small, a separate search from other random starts gave one over ten times higher in 1 (2%), by 300,000 times, and over ten times lower in 2.", "DFT refines only the potential's lowest saddle for a stage, unless that fails. "], "molecules": {"SiH2I2": {"spin": "singlet", "reacting_bonds": ["Si–I 2.41 Å, order 1.18"], "charges_e": ["Si +0.24"], "dipole_D": 0.84, "symmetry_number": 2}, "PH3": {"spin": "singlet", "reacting_bonds": ["H–P 1.42 Å, order 0.98"], "dipole_D": 0.72, "symmetry_number": 3}, "PH2SiH2I": {"spin": "singlet", "reacting_bonds": ["Si–P 2.23 Å, order 1.09"], "charges_e": ["Si +0.23"], "dipole_D": 0.63, "symmetry_number": 1}, "HI": {"spin": "singlet", "reacting_bonds": ["H–I 1.61 Å, order 0.99"], "dipole_D": 0.51, "symmetry_number": 1}}, "reaction_enthalpy_at_298_K_kJ_mol": {"ωB97M-V": 54.1, "PW6B95-D3(BJ)": 54.5, "PBE0-D3(BJ)": 50.2, "r²SCAN-D4": 51.5, "CCSD(T)": 54.7, "range": "4.5 kJ/mol, 8% of their mean size", "signs": "agree"}, "of_which_zero_point_kJ_mol": -4.2, "reaction_entropy_at_298_K_J_mol_K": 2.1, "ωB97M-V_reaction_free_energy_at_1_bar_kJ_mol": {"100 °C": 53.1, "200 °C": 52.5, "300 °C": 51.7, "400 °C": 50.7}, "paths": [{"whole_spin": "singlet", "tries": 240, "path": "The lowest found. A lower one may exist.", "stages": [{"saddle_between": "the reactants' complex and the products' complex, by descents in DFT", "imaginary_mode_cm-1": "857i", "enthalpy_over_the_free_reactants_at_298_K_kJ_mol": {"ωB97M-V": 115.9, "PW6B95-D3(BJ)": 99.0, "PBE0-D3(BJ)": 81.5, "r²SCAN-D4": 81.9, "CCSD(T)": 112.5, "range": "34.4 kJ/mol, 35% of their mean size", "signs": "agree"}, "of_which_zero_point_kJ_mol": -0.8, "entropy_at_298_K_J_mol_K": -140.2, "parting": ["Si–I 3.36 Å, order 0.20", "H–P 1.56 Å, order 0.60"], "forming": ["Si–P 2.25 Å, order 0.92", "H–I 2.02 Å, order 0.38"], "other_bonds_between_the_two": ["I–P 3.22 Å, order 0.22"], "charge_on_the_first_reactants_atoms_e": -0.27, "structure_Å": "I 0.00 0.00 0.00; Si -0.37 -2.30 -2.42; H -0.09 -3.14 -1.25; H 0.71 -1.44 -2.91; I -1.02 -3.80 -4.24; P -2.20 -1.03 -2.11; H -2.93 -1.69 -1.11; H -1.51 0.13 -1.33; H -3.06 -1.15 -3.24"}]}], "rates": {"°C": [100, 200, 300, 400], "log10_rate_constant_cm3_per_molecule_and_s": {"ωB97M-V": [-29.8, -26.3, -24.0, -22.3], "PW6B95-D3(BJ)": [-27.4, -24.4, -22.4, -21.0], "PBE0-D3(BJ)": [-25.0, -22.5, -20.8, -19.6], "r²SCAN-D4": [-25.0, -22.5, -20.9, -19.7], "CCSD(T)": [-29.3, -25.9, -23.7, -22.0], "range": [4.8, 3.8, 3.2, 2.7]}, "ωB97M-V_log10_chance_per_collision": [-20.4, -17.0, -14.7, -13.0], "ωB97M-V_limited_at_300_°C_by": "a saddle", "ωB97M-V_tunnelling_factor_at_the_highest_saddle": [1.7, 1.4, 1.2, 1.2]}, "run_times": ["search over shapes, conformers and spins, with the learned potential OrbMol-v2, 4 runs (2 to 7 atoms): 7 to 14 s each on 4 vCPUs (AMD EPYC, Intel Xeon).", "ωB97X-D3(BJ) relaxations and vibrations, and single points in four functionals, in PySCF, 4 runs (2 to 7 atoms): 11 to 340 s each on 4 vCPUs (AMD EPYC).", "search for a reaction's path, with the learned potential OrbMol-v2, 2 runs (9 atoms): 232 to 348 s each on 16 vCPUs (AMD EPYC).", "ωB97X-D3(BJ) saddle search and vibrations, and single points in four functionals, in PySCF (9 atoms): 738 s on 8 vCPUs (AMD EPYC).", "CCSD(T) in a triple-zeta basis, and MP2 in that and a quadruple-zeta one, in PySCF (9 atoms): 434 s on 16 vCPUs (AMD EPYC).", "CCSD(T) in a triple-zeta basis, and MP2 in that and a quadruple-zeta one, in PySCF, 2 runs (5 to 7 atoms): 82 to 122 s each on 8 vCPUs (AMD EPYC).", "CCSD(T) in a triple-zeta basis, and MP2 in that and a quadruple-zeta one, in PySCF, 2 runs (2 to 4 atoms): 5 to 7 s each on 4 vCPUs (AMD EPYC)."]}